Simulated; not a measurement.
{"formula": "Tl2BaP4O12", "space_group": "I-4", "property": "Bader charges", "method": {"name": "r²SCAN, with Bader's analysis of the density", "program": "our DFT code", "known_error": "In our tests on over 100 crystals, our DFT code's and VASP's mean charges of an element differed by 0.01 e in the median, and by about 0.3 e at most, in perchlorates, where our DFT code's match a calculation with all the electrons."}, "notes": ["Sites are numbered by element in the order of the structure's list, and are given only where an element's atoms differ by 0.05 e or more.", "A Bader charge is not an oxidation state: in a salt it's usually smaller, and in an alloy it also counts how the atoms share the space.", "Our own script averages the atoms' charges, and gives any maximum of the density on a bond between two like atoms of a non-metal or metalloid to those atoms.", "The values leave out spin–orbit coupling.", "The remaining notes are on the crystal's structure and ground state.", "The gap in r²SCAN is typically 20 to 30% too narrow, by our tests.", "With spin–orbit coupling a gap in r²SCAN is usually too narrow, so it needn't be nearer the real one than the gap without."], "values": {"mean_charges_e": {"Tl": 0.86, "Ba": 1.71, "P": 3.85, "O": -1.57}, "charges_of_unlike_sites_e": {"O1": -1.61, "O2": -1.55, "O3": -1.55}, "mean_basin_volumes_Å3": {"Tl": 29.7, "Ba": 23.1, "P": 3.0, "O": 16.8}}, "structure": {"cell": {"a": 7.668, "c": 10.645}, "sites": [["Tl", "4e", 0, 0, 0.1673], ["Ba", "2c", 0, 0.5, 0.25], ["P", "8g", 0.1527, 0.2158, 0.5323], ["O", "8g", 0.0534, 0.8077, 0.5599], ["O", "8g", 0.1233, 0.6866, 0.0414], ["O", "8g", 0.1907, 0.7619, 0.3431]], "relaxed_in": "r²SCAN", "starting_structure": "a guess, made by putting other elements into another crystal's structure, and relaxing or resizing it with learned potentials"}, "ground_state": {"method": "r²SCAN", "program": "our DFT code", "energy_above_hull_meV_per_atom": 0, "magnetic_order": "none"}, "notes_on_the_results": {"notes": ["The basins leave out 6% of the cell, where the density is under 0.001 electrons per bohr³."]}, "run_times": {"this_property": ["Our DFT code, r²SCAN single point with Bader charges (19 atoms, 5×5×5 k-mesh): 54 s on 4 vCPUs (Intel Xeon)."]}}